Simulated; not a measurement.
{"formula": "Na3MgIr2O6", "space_group": "C2/m", "property": "magnetic ground state among collinear orders", "method": {"name": "r²SCAN", "program": "The DFT code, and the DFT code for spin–orbit coupling, in r²SCAN's locally collinear form", "known_error": "On insulators without a U in our tests, it told rightly whether a magnet has a net moment or is an antiferromagnet in 124 of 135, missed measured ordered moments by 0.4 μB on average, and gave an order to 9 of 22 that really have none. Its competing phases and elements may have used any of our builds. Put on one zero, their energies agreed within 0.13 meV per atom in nine of ten, but about one magnetic run in fifty ended in another state."}, "notes": ["The moments are spins alone, and a site's is that within a sphere whose radius is about 0.4 of its atom's shortest bond.", "A label such as O1 counts that element's sites, in the structure's order.", "The values with spin–orbit coupling rest on a further run, with no atom moved and the spins started along c. All the others leave it out.", "With spin–orbit coupling a gap in r²SCAN is usually too narrow, so it needn't be nearer the real one than the gap without."], "caution": "Some of these results are doubtful; see the notes after them.", "structure": {"cell": {"a": 5.469, "b": 9.002, "c": 5.512, "beta": 108.24}, "sites": [["Na", "2a", 0, 0, 0], ["Na", "4g", 0, 0.331, 0], ["Mg", "2d", 0, 0.5, 0.5], ["Ir", "4h", 0, 0.1614, 0.5], ["O", "4i", 0.2442, 0, 0.7155], ["O", "8j", 0.2318, 0.3288, 0.6977]], "relaxed_in": "r²SCAN", "starting_structure": "a guess, made by putting other elements into another crystal's structure, and relaxing or resizing it with learned potentials"}, "values": {"magnetic_order": "antiferromagnetic", "kind_of_order_is_decided_in_this_method": false, "net_moment_μB_per_formula_unit": 0.0, "site_moments_μB": {"Ir": [0.28, -0.28], "O1": [0.05, -0.05], "O2": [0.03, -0.03]}, "with_spin_orbit": {"sizes_of_spin_moments_μB": {"Ir": 0.24}}, "without_it_on_the_same_k_points": {"sizes_of_spin_moments_μB": {"Ir": 0.28}}, "list_of_orders": [{"order": "the ground state's order (spins opposed in half of the Ir–Ir pairs at 3.17 Å, all at 5.47 Å and none at 5.51 Å)", "energy_meV_per_magnetic_atom": -0.7}, {"order": "spins opposed in none of the Ir–Ir pairs at 3.17 Å, none at 5.47 Å and all at 5.51 Å", "energy_meV_per_magnetic_atom": -0.6}, {"order": "spins opposed in half of the Ir–Ir pairs at 3.17 Å, all at 5.47 Å and all at 5.51 Å", "energy_meV_per_magnetic_atom": -0.3}, {"order": "parallel spins", "energy_meV_per_magnetic_atom": 0}]}, "ground_state": {"method": "r²SCAN", "program": "The DFT code, and the DFT code for spin–orbit coupling, in r²SCAN's locally collinear form", "energy_above_hull_meV_per_atom": 0}, "notes_on_the_results": {"notes": ["By their coarse meshes of k-points, the list's energies can be several meV off.", "The magnetic order is undecided, since the lowest states are too close to rank with confidence. One of them has a net moment of 1.0 μB per formula unit, and the values are for another. Spins are parallel out to 2.91 Å, and opposed in half of the Ir–Ir pairs at 3.17 Å. The spins form (110) layers 1.4 to 3.0 Å apart, two up and two down.", "This is the lowest state found from 13 collinear starts. The list's distances and energies, per Ir, are from rougher runs with fewer k-points, on the structure relaxed from parallel spins. With the full k-points, and relaxed only where that promised a gain, this state lies 0.7 meV per Ir below parallel spins. Relaxing this order promised next to no gain, so its structure is the one to which the parallel start relaxed. The gap depends on the order: in r²SCAN and on the same k-points, another state, with a net moment of 1.0 μB per formula unit, has a gap that is 0.20 eV narrower. The list leaves out further states, from +2.3 up.", "Where a spin is spread over several atoms, as here, the gap in r²SCAN was typically about half of HSE06's in our tests.", "The two runs' gaps are 0.50 eV with the coupling and 0.65 eV without it, and the gap that is given adds that change to the ground state's own. The spins' common axis was held where it started, and another may be lower in energy.", "With spin–orbit coupling, Ir's spin density can point many ways within each atom, and r²SCAN has no unique form for that. The run with it takes the locally collinear form, which follows the spin's direction at each point. The gap and Ir's spin can depend strongly on that choice, and on the code. The projected form, which is the DFT code's default and takes only the spin along one axis, tends to give narrower gaps, and the multicollinear form wider ones. None is known to be the most accurate.", "The integral of the spin density's size, whatever its direction, is 1.03 μB per formula unit with the coupling and 1.04 without it."]}}